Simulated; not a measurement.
{"series": "Pairs of C on a site of O with a defect on a site of Zr in monoclinic ZrO2, at the charge +3", "what_changes": "the partner", "about": "These values are gathered from the members' own records, and the series may have further members that aren't given here. A pair of members is compared in the methods that have both. The methods disagree on it if two put it in opposite orders, each by more than any stated margin, and it's otherwise too close to tell if one is within that margin. Signs are counted likewise. A percentage is null where the mean size is within the margin. Agreement between methods doesn't show that they're right.", "quantities": [{"quantity": "the relaxation volume with the Fermi level tied to the conduction band's edge, in Å³", "methods_and_checks": ["Plane-wave PAW DFT, from supercells' stresses, with each method on its own lattice. Against measurements, and as a share of their mean size, HSE06 missed the volumes of 12 dopants in Si, Ge, GaAs and diamond by 20% on average, the pressure shifts of 16 levels in Si, Ge, GaAs and InP by 19%, and the traceless dipoles of 6 defects in Si and diamond by 26%, with every clear sign right. Most of those levels' shifts are largely the band's own. No other host was checked, and so no oxide or nitride."], "members": [{"member": "Al on a site of Zr", "HSE06": 2.6, "DD-r²SCAN": 2.0, "r²SCAN": 2.2}, {"member": "La on a site of Zr", "HSE06": 11.7, "DD-r²SCAN": 9.7, "r²SCAN": 9.7}, {"member": "Nb on a site of Zr", "HSE06": 0.2, "DD-r²SCAN": 0.5, "r²SCAN": 0.4}, {"member": "Si on a site of Zr", "HSE06": -0.5, "DD-r²SCAN": -0.1, "r²SCAN": -0.1}, {"member": "Y on a site of Zr", "HSE06": 12.0, "DD-r²SCAN": 16.1, "r²SCAN": 15.9}], "agreement": {"margin": 0.7, "all methods": {"on_each_member's_sign": {"agree": 3, "disagree": 0, "too_close_to_tell": 2}, "on_each_pair's_order": {"agree": 8, "disagree": 0, "too_close_to_tell": 2}}, "DD-r²SCAN against HSE06": {"on_each_member's_sign": {"agree": 3, "disagree": 0, "too_close_to_tell": 2}, "on_each_pair's_order": {"agree": 8, "disagree": 0, "too_close_to_tell": 2}, "mean_difference": 0.44, "mean_absolute_difference_as_percent_of_the_mean_size": 27.4, "mean_absolute_difference_in_changes_between_members_as_percent_of_their_mean_size": 36.2}, "r²SCAN against HSE06": {"on_each_member's_sign": {"agree": 3, "disagree": 0, "too_close_to_tell": 2}, "on_each_pair's_order": {"agree": 8, "disagree": 0, "too_close_to_tell": 2}, "mean_difference": 0.42, "mean_absolute_difference_as_percent_of_the_mean_size": 25.6, "mean_absolute_difference_in_changes_between_members_as_percent_of_their_mean_size": 34.5}}}]}